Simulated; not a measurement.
{"property": "how strain changes a point defect's energies", "host": "wurtzite AlN", "formula": "AlN", "defect": "O on a site of N paired with Si on a site of Al", "symbol": "O_N–Si_Al", "method": "Plane-wave PAW DFT, in a supercell of 300 sites with one k-point at Γ, Gaussian smearing of 0.01 eV and no symmetry, at 0 K and without vibrations, dispersion or spin–orbit coupling. Each charge starts from its own lowest site, structure and spin, which a search of many sites, rebonded shapes and random moves had found in r²SCAN and HSE06, without strain and with an older build. HSE06 relaxed the atoms to 0.005 eV/Å without strain, and to 0.01 at each strain of the series. DD-r²SCAN and r²SCAN each moved the atoms again, without strain. Each method has its own lattice and elastic constants, and its cutoff's middle is 510 eV in HSE06, 570 eV in DD-r²SCAN and 570 eV in r²SCAN. DD-r²SCAN is a dielectric-dependent global hybrid on r²SCAN, whose 23.6% of exact exchange is the inverse of r²SCAN's optical permittivity. G₀W₀ gives only the slope of the host's gap, on r²SCAN's orbitals and lattice and among 6×6×2 k-points, and warned that its gap or screening isn't converged. Each relaxed cell was searched for lower electronic states, with an open shell's net spin held. A strained one starts from the unstrained structure and magnetic order, so another form may come lower under strain. Dipoles come from the stress less the perfect supercell's, averaged over the defect's own symmetry. Charged formation energies have Kumagai and Oba's correction, with r²SCAN's static permittivity and its slope in the strain. Their dipoles take the band edge's own slope, in place of the program's estimated offset.", "known_error": "Against measurements, and as a share of their mean size, HSE06 missed the volumes of 12 dopants in Si, Ge, GaAs and diamond by 20% on average, the pressure shifts of 16 levels in Si, Ge, GaAs and InP by 19%, and the traceless dipoles of 6 defects in Si and diamond by 26%, with every clear sign right. Most of those levels' shifts are largely the band's own. No other host was checked, and so no oxide or nitride.", "definitions": "Strain and stress are positive in tension. The conventional cell's a lies along x and its b in the plane of x and y, and tensors are listed as xx, yy, zz, yz, xz and xy. The elastic dipole is minus the formation energy's slope in the strain, with the atoms' chemical potentials fixed. The relaxation volume is that energy's slope in the pressure, where 1 Å³ is 6.24 meV/GPa. It's the crystal's change of volume at a fixed number of sites. An atom's listed neighbours are only its nearest, and may leave out bonds that are over about a tenth longer. A charged defect's values depend on where its electrons go, and have the Fermi level tied to the valence band's top unless they name the conduction band. Where a strain splits either edge, dipoles and slopes take its mean, while the series takes the highest valence state and the lowest conduction one. Under biaxial strain the crystal is a film on the named plane with a free face, and under uniaxial stress a bar along the named direction with free sides, both by linear elasticity. Slopes are for the printed orientation under each equivalent plane or direction. The series takes at each sign the one that lowers the energy most, as if the defect could turn. Each charge is oriented and turned by itself, so the difference of two charges' printed slopes needn't be a level's. The values hold only for the printed form and its copies under the host's symmetry. Any form on an unlike site or along an unlike bond (basal instead of along c, or the reverse) wasn't strained, though it can lie close in energy and have slopes of the other sign.", "notes": ["At the charge +2: In the search this pair lay above its separated parts at every Fermi level, so it isn't bound, and would last only while they can't move."], "host_crystal": {"space_group": "P6_3mc", "a_b_c_Å": {"HSE06": [3.105, 3.105, 4.968], "DD-r²SCAN": [3.094, 3.094, 4.951], "r²SCAN": [3.107, 3.107, 4.979]}, "volume_per_atom_Å3": {"HSE06": 10.37, "DD-r²SCAN": 10.26, "r²SCAN": 10.41}, "bulk_modulus_GPa": {"HSE06": 212, "DD-r²SCAN": 220, "r²SCAN": 210}, "elastic_constants_in_HSE06_GPa": {"C11": 406, "C12": 140, "C13": 110, "C33": 381, "C44": 123, "C66": 133}, "band_gap_eV": {"HSE06": 5.62, "DD-r²SCAN": 6.79, "r²SCAN": 4.91}, "gap_under_pressure_meV_per_GPa": {"HSE06": 43.7, "DD-r²SCAN": 43.8, "r²SCAN": 42.1, "G₀W₀": 47.5}, "dipole_to_add_per_unit_charge_for_the_conduction_band_in_HSE06_eV": [12.2, 12.2, 4.4, 0.0, 0.0, 0.0]}, "states": [{"charge": 2, "net_spin_μB": 0, "structure_in_HSE06": {"point_group_within_0.1_Å": "3m", "in_words": "One Si has 3 N at 1.74 Å and 1 O at 1.83 Å, and lies on a site of Al, which in the perfect crystal has 4 neighbours at a mean 1.89 Å. One O has 1 Si at 1.83 Å and 3 Al at 2.02 Å, and lies 0.15 Å from a site of N, which in the perfect crystal has 4 neighbours at a mean 1.89 Å.", "nearest_atoms_Å": ["Si 0.00 0.00 -0.91", "O 0.00 0.00 0.92", "N 0.00 -1.68 -1.37", "N 1.45 0.84 -1.37", "N -1.45 0.84 -1.37", "Al 0.00 -1.88 1.66", "Al 1.63 0.94 1.66", "Al -1.63 0.94 1.66"]}, "Bader_charges_and_volumes_in_HSE06": "Si +3.15 e and 3.4 Å³; O -1.77 e and 14.4 Å³; the perfect host's Al +2.48 e and 3.7 Å³; the perfect host's N -2.48 e and 17.0 Å³", "elastic_dipole_eV": {"HSE06": [-10.6, -10.6, 7.5, 0.0, 0.0, 0.0], "DD-r²SCAN": [-11.1, -11.1, 7.5, 0.0, 0.0, 0.0], "r²SCAN": [-10.2, -10.2, 8.2, 0.0, 0.0, 0.0]}, "relaxation_volume_Å3": {"HSE06": -2.8, "DD-r²SCAN": -3.0, "r²SCAN": -2.5}, "relaxation_volume_with_the_Fermi_level_at_the_conduction_band_Å3": {"HSE06": 11.2, "DD-r²SCAN": 11.1, "r²SCAN": 11.0}, "slopes_of_the_formation_energy": {"meV_per_%_of_biaxial_strain": {"(0 0 1)": {"HSE06": 255, "DD-r²SCAN": 264, "r²SCAN": 249}}, "meV_per_%_of_strain_under_uniaxial_stress": {"[1 0 0], [1 1 0], [0 1 0]": {"HSE06": 90, "DD-r²SCAN": 94, "r²SCAN": 89}}}}, {"charge": 0, "net_spin_μB": 0, "structure_in_HSE06": {"point_group_within_0.1_Å": "m", "in_words": "One O lies between the sites, with 3 Al at 1.77 to 1.80 Å. One Si has 3 N at 1.82 to 1.86 Å, and lies on a site of Al, which in the perfect crystal has 4 neighbours at a mean 1.89 Å. A site of N, which in the perfect crystal has 4 neighbours at a mean 1.89 Å, is empty, with 2 Al at 1.87 Å, 1 Si at 1.93 Å and 1 Al at 2.04 Å from its middle.", "nearest_atoms_Å": ["O 0.96 -0.56 -0.51", "Si -1.25 0.72 0.62", "Al 0.39 -0.23 -2.15", "Al 0.34 -1.96 0.43", "Al 1.87 0.68 0.43", "N -1.39 0.80 2.43", "N -2.79 -0.09 -0.05", "N -1.31 2.46 -0.05"]}, "Bader_charges_and_volumes_in_HSE06": "O -1.80 e and 13.0 Å³; Si +1.74 e and 10.9 Å³", "elastic_dipole_eV": {"HSE06": [5.6, 0.9, 2.8, 3.1, -5.3, -4.0], "DD-r²SCAN": [5.9, 0.9, 2.9, 3.3, -5.7, -4.3], "r²SCAN": [5.8, 1.1, 3.1, 3.2, -5.5, -4.1]}, "relaxation_volume_Å3": {"HSE06": 2.3, "DD-r²SCAN": 2.3, "r²SCAN": 2.5}, "slopes_of_the_formation_energy": {"meV_per_%_of_biaxial_strain": {"(0 0 1)": {"HSE06": -49, "DD-r²SCAN": -51, "r²SCAN": -52}}, "meV_per_%_of_strain_under_uniaxial_stress": {"[1 0 0], [0 1 0]": {"HSE06": -47, "DD-r²SCAN": -50, "r²SCAN": -49}, "[1 1 0]": {"HSE06": 43, "DD-r²SCAN": 46, "r²SCAN": 42}}}}, {"charge": -1, "net_spin_μB": 1, "structure_in_HSE06": {"point_group_within_0.04_Å": "m", "in_words": "One O lies between the sites, with 3 Al at 1.75 to 1.82 Å. One Si has 3 N at 1.83 to 1.96 Å, and lies 0.25 Å from a site of Al, which in the perfect crystal has 4 neighbours at a mean 1.89 Å. A site of N, which in the perfect crystal has 4 neighbours at a mean 1.89 Å, is empty, with 2 Al at 1.79 Å, 1 Si at 1.80 Å and 1 Al at 2.09 Å from its middle. The largest moments, in μB, are 0.24 on Si, 0.10 on Al and 0.10 on Al.", "nearest_atoms_Å": ["O 0.93 -0.54 -0.58", "Si -1.17 0.68 0.67", "Al 0.33 -0.19 -2.19", "Al 0.19 -1.83 0.47", "Al 1.68 0.75 0.47", "N -1.42 0.82 2.48", "N -2.84 -0.04 -0.06", "N -1.38 2.48 -0.06"]}, "Bader_charges_and_volumes_in_HSE06": "O -1.79 e and 12.7 Å³; Si +1.15 e and 13.0 Å³", "elastic_dipole_eV": {"HSE06": [7.5, 4.4, 1.5, 1.6, -2.8, -2.7], "DD-r²SCAN": [7.7, 4.3, 1.7, 1.8, -3.1, -2.9], "r²SCAN": [7.5, 4.3, 1.8, 1.7, -3.0, -2.7]}, "relaxation_volume_Å3": {"HSE06": 3.2, "DD-r²SCAN": 3.2, "r²SCAN": 3.3}, "relaxation_volume_with_the_Fermi_level_at_the_conduction_band_Å3": {"HSE06": -3.8, "DD-r²SCAN": -3.8, "r²SCAN": -3.4}, "slopes_of_the_formation_energy": {"meV_per_%_of_biaxial_strain": {"(0 0 1)": {"HSE06": -111, "DD-r²SCAN": -111, "r²SCAN": -108}}, "meV_per_%_of_strain_under_uniaxial_stress": {"[1 0 0], [0 1 0]": {"HSE06": -59, "DD-r²SCAN": -61, "r²SCAN": -59}, "[1 1 0]": {"HSE06": 0, "DD-r²SCAN": 4, "r²SCAN": 2}}}}], "levels": [{"transition": "(+2/0)", "notes": ["These charges' lowest forms are different centres, on unlike sites, along unlike axes or with their parts exchanged. So this level and its shifts hold only if the defect can move from one to the other."], "above_the_valence_band_eV": {"HSE06": 3.81, "DD-r²SCAN": 4.41, "r²SCAN": 3.26}, "growth_of_its_distance_from_the_valence_band_meV_per_GPa": {"HSE06": 16, "DD-r²SCAN": 16, "r²SCAN": 16}, "growth_of_its_distance_from_the_conduction_band_meV_per_GPa": {"HSE06": 28, "DD-r²SCAN": 27, "r²SCAN": 26}}, {"transition": "(0/-1)", "notes": ["In r²SCAN it lies outside the gap."], "above_the_valence_band_eV": {"HSE06": 5.57, "DD-r²SCAN": 6.13, "r²SCAN": 4.93}, "growth_of_its_distance_from_the_valence_band_meV_per_GPa": {"HSE06": 6, "DD-r²SCAN": 5, "r²SCAN": 5}, "growth_of_its_distance_from_the_conduction_band_meV_per_GPa": {"HSE06": 38, "DD-r²SCAN": 39, "r²SCAN": 37}}], "agreement_of_the_methods": "Each of the defect's volumes and slopes has 3 methods. Of the 16 that aren't close to zero, they agree on every sign, and their range is a median 5% of the largest size. They agree on the order of the charges' volumes.", "series_in_HSE06": {"hydrostatic_pressure": {"volume_change_%": [-1.5, 0.0, 1.5], "pressure_GPa": [3.27, 0.0, -3.08], "band_gap_eV": [5.761, 5.623, 5.485], "charge_+2": {"change_in_formation_energy_meV": [-57, 0, 54], "the_same_at_the_conduction_band_meV": [219, 0, -221], "mean_distance_from_Si_to_its_3_nearest_N_Å": [1.732, 1.738, 1.745], "mean_distance_from_O_to_its_1_nearest_Si_Å": [1.823, 1.828, 1.833]}, "charge_0": {"change_in_formation_energy_meV": [45, 0, -47], "mean_distance_from_O_to_its_3_nearest_Al_Å": [1.783, 1.79, 1.797], "mean_distance_from_Si_to_its_3_nearest_N_Å": [1.837, 1.846, 1.855]}, "charge_-1": {"change_in_formation_energy_meV": [61, 0, -65], "mean_distance_from_O_to_its_3_nearest_Al_Å": [1.791, 1.797, 1.804], "mean_distance_from_Si_to_its_3_nearest_N_Å": [1.902, 1.914, 1.926]}, "(+2/0)_between_different_centres_above_the_valence_band_eV": [3.863, 3.812, 3.761], "(0/-1)_above_the_valence_band_eV": [5.585, 5.569, 5.551], "notes": ["At +1.5%, (0/-1) lies in the conduction band, so the charge -1 isn't stable in the gap there, though the supercell holds it."]}, "biaxial_strain_on_(0 0 1)": {"strain_%": [-2.0, -1.0, 0.0, 1.0, 2.0], "stress_GPa": [-10.51, -5.05, 0.0, 4.65, 8.92], "volume_change_per_unit_strain": 1.42, "band_gap_eV": [6.014, 5.84, 5.623, 5.405, 5.189], "rise_of_the_valence_top_beyond_its_mean_slope_meV": [28, -2, 0, -4, -15], "charge_+2": {"change_in_formation_energy_meV": [-470, -264, 0, 240, 458], "the_same_at_the_conduction_band_meV": [313, 171, 0, -195, -409], "mean_distance_from_Si_to_its_3_nearest_N_Å": [1.721, 1.729, 1.738, 1.747, 1.757], "mean_distance_from_O_to_its_1_nearest_Si_Å": [1.84, 1.834, 1.828, 1.821, 1.815]}, "charge_0": {"change_in_formation_energy_meV": [34, 34, 0, -62, -148], "mean_distance_from_O_to_its_3_nearest_Al_Å": [1.784, 1.787, 1.79, 1.794, 1.799], "mean_distance_from_Si_to_its_3_nearest_N_Å": [1.827, 1.836, 1.846, 1.855, 1.865]}, "charge_-1": {"change_in_formation_energy_meV": [118, 94, 0, -124, -274], "mean_distance_from_O_to_its_3_nearest_Al_Å": [1.794, 1.795, 1.797, 1.8, 1.803], "mean_distance_from_Si_to_its_3_nearest_N_Å": [1.893, 1.904, 1.914, 1.925, 1.935]}, "(+2/0)_between_different_centres_above_the_valence_band_eV": [4.064, 3.961, 3.812, 3.661, 3.509], "(0/-1)_above_the_valence_band_eV": [5.653, 5.63, 5.569, 5.508, 5.443], "notes": ["At +1% and +2%, (0/-1) lies in the conduction band, so the charge -1 isn't stable in the gap there, though the supercell holds it."]}, "uniaxial_stress_along_[1 0 0]_unless_another_is_named": {"strain_%": [-1.0, 0.0, 1.0], "stress_GPa": [-3.53, 0.0, 3.35], "volume_change_per_unit_strain": 0.51, "band_gap_eV": [5.698, 5.623, 5.544], "charge_+2": {"change_in_formation_energy_meV": [-92, 0, 87], "the_same_at_the_conduction_band_meV": [58, 0, -70], "mean_distance_from_Si_to_its_3_nearest_N_Å": [1.735, 1.738, 1.742], "mean_distance_from_O_to_its_1_nearest_Si_Å": [1.83, 1.828, 1.826]}, "charge_0": {"direction": ["[1 1 0]", null, "[1 0 0]"], "change_in_formation_energy_meV": [-45, 0, -60], "mean_distance_from_O_to_its_3_nearest_Al_Å": [1.785, 1.79, 1.79], "mean_distance_from_Si_to_its_3_nearest_N_Å": [1.842, 1.846, 1.848]}, "charge_-1": {"direction": ["[1 1 0]", null, "[1 0 0]"], "change_in_formation_energy_meV": [-4, 0, -68], "mean_distance_from_O_to_its_3_nearest_Al_Å": [1.792, 1.797, 1.796], "mean_distance_from_Si_to_its_3_nearest_N_Å": [1.91, 1.914, 1.917]}, "(+2/0)_between_different_centres_above_the_valence_band_eV": [3.836, 3.812, 3.738], "(0/-1)_above_the_valence_band_eV": [5.61, 5.569, 5.561], "notes": ["At +1%, (0/-1) lies in the conduction band, so the charge -1 isn't stable in the gap there, though the supercell holds it."]}}, "run_times": ["HSE06 relaxation and search for lower states of the perfect supercell, in the DFT code (300 atoms): 30 s on one H100.", "HSE06 relaxation and search for lower states, in the DFT code, 3 runs (300 atoms): 32 to 38 s each on one H200.", "HSE06 relaxations and searches for lower states under strain of the perfect supercell, in the DFT code, 4 runs (300 atoms): 50 to 97 s each on one H200.", "HSE06 relaxations and searches for lower states under strain, in the DFT code, 3 runs (300 atoms): 187 to 202 s each on one H200.", "DD-r²SCAN relaxation and search for lower states of the perfect supercell, in the DFT code (300 atoms): 43 s on one H200.", "DD-r²SCAN relaxation and search for lower states, in the DFT code, 3 runs (300 atoms): 41 to 47 s each on one H200.", "r²SCAN relaxation and search for lower states of the perfect supercell, in the DFT code (300 atoms): 66 s on 16 vCPUs (AMD EPYC).", "r²SCAN relaxation and search for lower states, in the DFT code, 3 runs (300 atoms): 126 to 200 s each on 16 vCPUs (Intel Xeon)."]}